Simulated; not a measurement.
{"formula": "Cs2CuAsO4", "space_group": "P2_1/m", "property": "effective masses", "method": {"name": "r²SCAN without spin–orbit coupling or phonons, as the bare bands' conductivity masses, averaged over each edge's carriers at 300 K", "program": "The DFT code and BoltzTraP2 26.3.1", "known_error": "In our tests against HSE06 with spin–orbit coupling, r²SCAN's mean masses were 8% off for the electrons of 12 semiconductors and 13% off for the holes of nine, which were mostly too light."}, "notes": ["A carrier's mass is the harmonic mean over directions.", "The distance to the next band is the least at one k-point, among the states within 0.1 eV of the edge.", "Values are capped at 50 mₑ. A heavier mass is only rough, and the interpolation's noise can make it far too light.", "The remaining notes are on the crystal's structure and ground state.", "r²SCAN puts Cu's and Ag's filled d levels too high, so such a compound's gap is typically 0.8 to 1.5 eV too narrow, and can close."], "structure": {"cell": {"a": 6.471, "b": 6.252, "c": 8.51, "beta": 100.05}, "sites": [["Cs", "2e", 0.199, 0.25, 0.5217], ["Cs", "2e", 0.5579, 0.25, 0.1725], ["Cu", "2a", 0, 0, 0], ["As", "2e", 0.7545, 0.25, 0.7304], ["O", "2e", 0.5407, 0.25, 0.8165], ["O", "2e", 0.7015, 0.25, 0.5304], ["O", "4f", 0.0943, 0.5256, 0.2133]], "relaxed_in": "r²SCAN", "starting_structure": "a guess, made by putting other elements into another crystal's structure, and relaxing or resizing it with learned potentials"}, "values": {"electron_mass_mₑ": 0.64, "electron_masses_by_direction_mₑ": {"at 9° from the normal to the ab plane": 0.52, "along b": 0.67, "at 9° from a": 0.79}, "electron_density_of_states_mass_mₑ": 0.64, "effective_density_of_conduction_states_at_300_K_per_cm3": 1.3e+19, "conduction_bottom_at": "Γ", "distance_to_the_next_conduction_band_eV": 0.9, "hole_mass_mₑ": 2.0, "hole_masses_by_direction_mₑ": {"along b": 0.67, "at 9° from the normal to the ab plane": "over 50", "at 9° from a": "over 50"}, "hole_density_of_states_mass_mₑ": 6.3, "effective_density_of_valence_states_at_300_K_per_cm3": 4e+20, "valence_top_at": "Γ", "distance_to_the_next_valence_band_eV": 0.3}, "ground_state": {"method": "r²SCAN", "program": "dft", "energy_above_hull_meV_per_atom": 0, "magnetic_order": "none"}, "notes_on_the_results": {"notes": ["Holes, whose edge lies at Γ: 0.67 mₑ along b, 120 at 9° from the normal to the ab plane and 190 at 9° from a, with a harmonic mean of 1.99. Their density-of-states mass, with all bands and valleys, is 6.31 mₑ. At the edge's own wavevector, the next band lies 0.40 eV lower. Among the states within 0.1 eV of the edge, that vertical distance falls to about 0.30 eV."]}, "run_times": {"this_property": ["r²SCAN single point with band energies, 5 runs (16 atoms, 30 k-points): from 15 s (bands at 53 k-points) to 43 s (bands at 320 k-points) on 16 vCPUs (Intel Xeon), summing to 2.1 min.", "BoltzTraP2, band interpolation and Boltzmann transport (16 atoms, 3 bands, 458 irreducible k-points): 3 s on 4 vCPUs (AMD EPYC).", "Together these used 34 vCPU-minutes."]}}